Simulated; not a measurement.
{"formula": "Rb4RuH6", "space_group": "R-3c", "property": "orbital make-up of the electronic states", "method": {"name": "r²SCAN, with Löwdin's projections of the states", "program": "our DFT code", "known_error": "In our tests on 61 crystals, our DFT code and VASP agreed within 0.05 eV on a centre and 1 point on a share nine times in ten, but another choice of orbitals often changes a share by 10 to 60% of itself, and typically moves a centre by 0.1 eV, or by 0.3 for an early metal's d and 0.7 for a metal's p."}, "notes": ["Our DFT code projects the states on free atoms' orbitals, made orthogonal by Löwdin's method, and our own script averages over energy, so counts and shares are approximate.", "A shell's centre is the mean energy of the middle 80% of its filled states, over all its element's atoms, and its marks are the means around their 10% and 90% points. Its count includes its share of the bonds, so a formally empty shell has one too.", "Energies are from the valence-band top, and states are counted down to −12 eV, or −17 for Rb 4p. A shell may have gaps between its marks, so its centre is a mean and needn't be a level. Weight in a distant band can pull a mark far out, and the centre too.", "The shares of the highest filled and the lowest empty state are means over any states that are degenerate with them. Those within 0.3 eV can differ, since a flatter band nearby can outweigh that state.", "These states are calculated without spin–orbit coupling, which would split Rb 4p."], "caution": "Some of these results are doubtful; see the notes after them.", "values": {"filled_shells": {"Rb 4p": {"electrons_per_atom": 6.0, "centre_eV": -12.41, "lower_mark_eV": -12.8, "upper_mark_eV": -12.1}, "Ru 4d": {"electrons_per_atom": 7.7, "centre_eV": -0.92, "lower_mark_eV": -3.9, "upper_mark_eV": -0.1}, "H 1s": {"electrons_per_atom": 1.4, "centre_eV": -3.04, "lower_mark_eV": -4.6, "upper_mark_eV": -2.2}}, "shares_within_0.3_eV_of_the_valence_band_top_percent": {"Ru 4d": 96, "H 1s": 1, "the rest": 4}, "shares_within_0.3_eV_of_the_conduction_band_bottom_percent": {"H 1s": 13, "the rest": 87}, "shares_of_the_highest_filled_state_percent": {"Ru 4d": 98, "the rest": 2}, "shares_of_the_lowest_empty_state_percent": {"H 1s": 10, "the rest": 90}}, "structure": {"cell": {"a": 10.548, "c": 13.595}, "sites": [["Rb", "6a", 0, 0, 0.25], ["Rb", "18e", 0.3664, 0, 0.25], ["Ru", "6b", 0, 0, 0], ["H", "36f", 0.0147, 0.1442, 0.4254]], "relaxed_in": "r²SCAN", "starting_structure": "a guess, made by putting other elements into another crystal's structure, and relaxing or resizing it with learned potentials"}, "ground_state": {"method": "r²SCAN", "program": "our DFT code", "energy_above_hull_meV_per_atom": 40, "magnetic_order": "none"}, "notes_on_the_results": {"notes": ["The highest energy at which Rb 4p holds most of the states is −11.92 eV, and the next band begins 6.40 eV above that.", "The rest of the states lies in shells that aren't named, such as most elements' outer s, or in no orbital, as between the atoms. At the conduction-band bottom it is so large that the named shells are a poor description. Most metals' empty p shells aren't projected on, so their neighbours' counts and shares take in part of that weight.", "The remaining notes are on the crystal's structure and ground state.", "At its size, the gap in r²SCAN is typically 20 to 40% too narrow, by our tests, and can be under half the real one."]}, "run_times": {"this_property": ["Our DFT code, r²SCAN single point with density of states (22 atoms, 4×4×4 k-mesh, 8×8×8 k-mesh for the density of states): 31 s on 16 vCPUs (Intel Xeon)."]}}